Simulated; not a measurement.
{"film": "amorphous In–Si oxide (In:Si = 5:1)", "defect": "one H in an oxygen vacancy", "series": "Single H atoms in oxygen vacancies in amorphous In–Si oxide (In:Si = 5:1), from site to site", "method": "Plane-wave PAW DFT in our DFT code, at the one k-point (¼, ¼, ¼) and at the film's own fixed lattice. r²SCAN found the structures, with the middle of a smooth cutoff at 330 eV in the searches and then at 540 eV. HSE06, DD-PBE0 and HISS are single points at those structures, at 510 eV. DD-PBE0 has 1/ε∞ = 0.274 of exact exchange, by the film's calculated ε∞, and HISS is a double range-separated hybrid. An even number of electrons was relaxed without spin, and then tested for a lower magnetic state in r²SCAN, but in the hybrids only at saddles with a narrow gap. \"HSE06, relaxed\" is no single point, but has each structure converged again in HSE06. At each charge DFT relaxed starting structures about the site, and for a full shell that stayed there a learned potential proposed more. The lowest form at the site was taken, which needn't be the lowest in the cell. Where hops were searched, it then settled, step by step, into any lower minimum that it reaches with its electrons kept, either over less than 0.2 eV or, if that minimum is no hop away, by a way no higher than its lowest hop. Values are for the settled form unless they say otherwise. Only forms with the H on metal were searched, and a hydroxyl beside trapped electrons may lie lower, as one did by 1.1 eV in r²SCAN in a cell of amorphous SnO₂. Further electrons count as the defect's if a metal within 4.2 Å of the H has a good share of them, so their trap may be a new bond beside it. Some starts at −1 moved metals, an O or the H by 1 to 3 Å to make room for one, and how fast such a form arises is unknown. The learned potential followed up only the first round of those starts, and only where that gave a new or lower form. A hop moves an O or H by over 1.5 Å to another site, or changes what an H is bonded to. It keeps any trapped electrons at every minimum and saddle on its way, and in r²SCAN has a barrier back of at least 0.15 eV. Its barrier is r²SCAN's highest saddle over the start, with no zero-point energy or correction for images. Where it has several, those within 0.1 eV of that one were tested too, and some lower ones, as where its prefactor is large. Its rate adds the waiting time over any of them that lengthens the wait by a quarter or more in some method. An untested one may still be the slowest. A rate is along that one way, and counts no time in any minimum but the start. A hop's end may fall further. A single hop may be undone, so these aren't the activation energies of diffusion. Climbing-image nudged elastic bands (NEBs) ran towards the likeliest neighbouring minima. A saddle was sought at each hump, and any that converged was relaxed down both sides, until saddles, or NEBs with no hump, joined the two ends, or a few rounds had run. The lowest hops found are given, with each sort of end in turn. Rates are from harmonic transition-state theory with quantum modes and no thermal expansion, times Skodje and Truhlar's tunnelling factor for a parabolic barrier. A prefactor is one saddle's rate divided by exp(−barrier/kT), so it includes the zero-point energy, which the barrier leaves out. Every method's rate has r²SCAN's prefactor, in which any other mode within 15 cm⁻¹ of zero counts as 15. The modes are the whole cell's, at the lower cutoff. Structures and charges are r²SCAN's. A metal counts as bonded to O and to H within 2.65 and 2.45 Å for In and 2.15 and 1.95 Å for Si. A bond to O is broken or made if it passes that by 0.15 Å on both sides. Coordinates are in Å from the O, the vacant site, the H or the middle of two H.", "film's_making": "The film is modelled by 6 cubic and periodic cells of 155 atoms, with no surface and no hydrogen of their own. They're fully oxidised (In at +3, Si at +4), so no cation dopes them, and they have no carriers. A learned potential cooled each from a melt, at 30 K/ps from 1,900 to 700 K, at no pressure. Its cations began mixed at random, and cells so small can't show whether they would separate. r²SCAN relaxed the cells to zero pressure, though a cube keeps a shear stress, mostly of 1 to 2 GPa, and aged them: it put a vacancy (neutral, and +2) or a proton at each O, or a hydride beside each metal atom, relaxed, undid that and relaxed again, and kept forms that were over 0.04 eV lower with no O–O or metal–metal bond. A wider search can still find lower ones. A sputtered or ALD film isn't made so, and its structure may differ.", "known_errors": "A random sample of defects was repeated, across some tens of amorphous oxides of In or Sn with various other cations. At the same structures, 55 r²SCAN barriers differed in VASP by 0.04 eV (root mean square; 5% of their mean). Against the RPA at the same structures, 227 barriers differed by 14% of their mean in r²SCAN, 8% in HSE06, 7% in DD-PBE0 and 18% in HISS (root mean squares). On average r²SCAN's were 7% lower, and HISS's 7% higher. The following tests are of the same methods in amorphous In–Ga–Zn oxides, and not in this film. At 34 sites r²SCAN's search was repeated with twice the effort and another seed. Of their 50 lowest barriers, 37 stayed within 0.05 eV. The rest moved by a median of 24%, and three several-fold, mostly as the defect began in another form. At the full cutoff and with opposite finite differences, 12 hops' r²SCAN prefactors moved by 0.08 of a decade (root mean square; 20%), but the harmonic approximation itself wasn't tested. Converged again in cells eight times as large, in r²SCAN at the lower cutoff, 61 barriers moved by 0.10 eV (root mean square; 12% of their mean), and most where the defect rearranges the film widely. Nine more had saddles whose filled level lay over r²SCAN's conduction edge or within 0.3 eV of it, and at least four of those ionised. Even with their electrons kept at the defect, the nine fell by 25% on average (17% in HSE06 at those structures), and two by over 75%.", "lab_check": "Nothing that this method gives for defects in this film has been checked against measurements. Against six measured amorphous oxides with Sn or Mg, HSE06's gaps were on average 31% too narrow, and HISS's and DD-PBE0's 12 and 15% off (root mean squares). What follows is of the same method in oxides of In, Ga and Zn alone. We found no measured barrier or rate that is known to be this defect's, so these values are unchecked. Models of films' anneals and transistors' drift that were built on like calculations have missed their tests against measurements.", "cell": {"atoms": "In50 Si10 O95", "side_Å": 12.83, "film's_density_g/cm³": 6.14}, "site": "cell 3, site 82 (In2Si), an O that was chosen at random, apart from its cell's others", "charges": [{"charge": "+1", "start": {"vacant_O_site_in_the_perfect_film": {"its_metals_(and_how_many_O_each_has)": "Si at 1.63 Å (4 O), In at 2.15 Å (5 O), In at 2.44 Å (6 O)", "Bader_charge_e": -1.54, "electron's_potential_energy_over_the_mean_at_O_eV": -0.04}, "hydrogen_is": "H on metal", "hydrogen": [{"nearest_O_Å": 2.546, "its_metals": "In at 1.88 Å (5 O), In at 2.06 Å (5 O)", "Bader_charge_e": -0.45}]}, "search": "68 relaxations at neighbouring places, 18 NEBs and 25 saddles", "ionising": "It can give electrons to the conduction band, as it becomes a hydroxyl. In r²SCAN the lowest such way found has its top 0.96 eV over the start. That is only an upper bound, and has no rate, since the band lies well over its true edge at this k-point.", "hops": [{"hop": "H moves among the metals", "saddles_on_the_way": 1, "H_moves_Å": [2.83], "film's_change": {"furthest_move": "O by 0.69 Å", "move_over_0.5_Å": "2 O and 1 In", "bonds_broken": "4 In–O", "bonds_made": "1 In–O"}, "saddle": {"its_unstable_mode_moves_most": "H", "hydrogen": [{"nearest_O_Å": 2.645, "its_metals": "In at 1.75 Å (5 O)", "Bader_charge_e": -0.34}], "atoms_within_3.5_Å_of_the_moving_H_xyz": "H 0.00 0.00 0.00; In -1.42 -1.00 0.16; O 1.86 0.39 1.84; O 0.44 2.48 -0.91; O 2.08 -1.75 0.26; O -1.50 -0.88 -2.18; O -0.55 -1.98 1.92; O -2.80 0.68 -0.14; Si 2.82 -0.38 0.78; In 0.25 -0.34 -3.17; In 0.41 -0.50 3.17", "imaginary_wavenumber_cm⁻¹": 81}, "end": {"hydrogen_is": "H on metal", "hydrogen": [{"nearest_O_Å": 2.45, "its_metals": "In at 1.78 Å (4 O), In at 2.38 Å (5 O)", "Bader_charge_e": -0.4}]}, "end_over_the_start_eV": {"r²SCAN": 0.14, "HSE06": 0.05, "DD-PBE0": 0.04, "HISS": -0.03, "HSE06, relaxed": 0.04}, "barrier_eV": {"r²SCAN": 0.35, "HSE06": 0.35, "DD-PBE0": 0.35, "HISS": 0.36, "HSE06, relaxed": 0.34}, "barrier's_range_across_methods": {"eV": 0.02, "percent_of_their_mean": 6}, "repeats": [{"method": "Exact exchange with RPA correlation in our DFT code, on r²SCAN's orbitals, with a screening cutoff of 200 eV and at the same k-point and structures. The program warns of so coarse a mesh, but in one InGaZnO₄ cell a 2×2×2 one moved a level and two barriers by under 0.01 eV (about 1% of a barrier).", "barrier_eV": 0.32}], "zero-point_change_eV": -0.01, "rates": {"100 °C": {"prefactor_THz": 20.0, "log10_of_the_rate_per_second": {"r²SCAN": 8.6, "HSE06": 8.6, "DD-PBE0": 8.5, "HISS": 8.5, "HSE06, relaxed": 8.7}, "range_in_decades": 0.3, "H's_rate_over_D's": 1.0}, "250 °C": {"prefactor_THz": 21.0, "log10_of_the_rate_per_second": {"r²SCAN": 10.0, "HSE06": 9.9, "DD-PBE0": 9.9, "HISS": 9.9, "HSE06, relaxed": 10.1}, "range_in_decades": 0.2, "H's_rate_over_D's": 1.0}, "400 °C": {"prefactor_THz": 21.0, "log10_of_the_rate_per_second": {"r²SCAN": 10.7, "HSE06": 10.7, "DD-PBE0": 10.7, "HISS": 10.6, "HSE06, relaxed": 10.8}, "range_in_decades": 0.2, "H's_rate_over_D's": 1.0}}}, {"hop": "H moves among the metals", "saddles_on_the_way": 1, "H_moves_Å": [4.22], "film's_change": {"furthest_move": "O by 0.53 Å", "move_over_0.5_Å": "1 O", "bonds_broken": "1 In–O"}, "saddle": {"its_unstable_mode_moves_most": "H", "hydrogen": [{"nearest_O_Å": 2.2, "its_metals": "In at 1.82 Å (5 O), In at 2.26 Å (5 O)", "Bader_charge_e": -0.38}], "atoms_within_3.5_Å_of_the_moving_H_xyz": "H 0.00 0.00 0.00; In -1.52 -0.55 0.82; O 2.16 0.07 0.43; In 1.42 -1.66 -0.57; O -2.09 0.99 -0.62; O 0.02 -2.44 0.78; In -0.93 2.68 -0.34; O -0.52 2.62 1.81; O -1.14 -0.93 2.97; O -2.67 -2.22 0.37; O -0.48 2.38 -2.52", "imaginary_wavenumber_cm⁻¹": 321}, "end": {"hydrogen_is": "H on metal", "hydrogen": [{"nearest_O_Å": 2.474, "its_metals": "In at 1.87 Å (5 O), In at 1.92 Å (5 O)", "Bader_charge_e": -0.41}]}, "end_over_the_start_eV": {"r²SCAN": 0.01, "HSE06": -0.13, "DD-PBE0": -0.15, "HISS": -0.25, "HSE06, relaxed": -0.14}, "barrier_eV": {"r²SCAN": 0.98, "HSE06": 0.89, "DD-PBE0": 0.89, "HISS": 0.87, "HSE06, relaxed": 0.87}, "barrier's_range_across_methods": {"eV": 0.11, "percent_of_their_mean": 12}, "zero-point_change_eV": 0.0, "rates": {"100 °C": {"prefactor_THz": 8.5, "log10_of_the_rate_per_second": {"r²SCAN": -0.3, "HSE06": 0.8, "DD-PBE0": 0.9, "HISS": 1.2, "HSE06, relaxed": 1.2}, "range_in_decades": 1.5, "H's_rate_over_D's": 1.4}, "250 °C": {"prefactor_THz": 9.2, "log10_of_the_rate_per_second": {"r²SCAN": 3.5, "HSE06": 4.3, "DD-PBE0": 4.4, "HISS": 4.6, "HSE06, relaxed": 4.6}, "range_in_decades": 1.1, "H's_rate_over_D's": 1.4}, "400 °C": {"prefactor_THz": 9.6, "log10_of_the_rate_per_second": {"r²SCAN": 5.7, "HSE06": 6.3, "DD-PBE0": 6.3, "HISS": 6.5, "HSE06, relaxed": 6.5}, "range_in_decades": 0.8, "H's_rate_over_D's": 1.4}}}, {"hop": "from H on metal to a hydroxyl", "saddles_on_the_way": 1, "H_moves_Å": [2.66], "film's_change": {"furthest_move": "In by 1.00 Å", "move_over_0.5_Å": "1 In", "bonds_broken": "2 In–O"}, "saddle": {"its_unstable_mode_moves_most": "H", "hydrogen": [{"nearest_O_Å": 1.457, "its_metals": "In at 1.80 Å (4 O), In at 2.04 Å (5 O)", "Bader_charge_e": -0.12}], "atoms_within_3.5_Å_of_the_moving_H_xyz": "H 0.00 0.00 0.00; O -0.28 -1.40 -0.28; In 0.71 1.07 1.26; In -1.20 -0.03 -1.65; In -1.95 -1.20 1.25; O 1.86 -1.00 1.64; O -0.71 0.21 2.68; In 1.79 -2.24 -0.15; O 2.39 1.69 -0.03; O 2.41 -0.47 -1.63; O -2.99 -0.07 -0.31; O -1.89 1.95 -1.86", "imaginary_wavenumber_cm⁻¹": 1123}, "end": {"hydrogen_is": "a hydroxyl", "hydrogen": [{"nearest_O_Å": 0.982, "next_O_Å": 1.82, "between_those_O_Å": 2.66, "nearest_O's_metals": "In at 2.19 Å (5 O), In at 2.32 Å (6 O), In at 2.51 Å (6 O)", "Bader_charge_e": 0.58}], "trapped_electrons": {"of_the_highest_filled_level": "In with 3 O has 26% (and gains 0.75 e), In with 5 O has 9% (and gains 0.23 e)", "closest_of_those_metals": "In–In at 3.13 Å, against 3.66 in the perfect film"}}, "end_over_the_start_eV": {"r²SCAN": 0.1, "HSE06": 0.04, "DD-PBE0": 0.1, "HISS": 0.3, "HSE06, relaxed": 0.02}, "barrier_eV": {"r²SCAN": 1.41, "HSE06": 1.49, "DD-PBE0": 1.54, "HISS": 1.75, "HSE06, relaxed": 1.48}, "barrier's_range_across_methods": {"eV": 0.34, "percent_of_their_mean": 22}, "zero-point_change_eV": -0.06, "rates": {"100 °C": {"prefactor_THz": 200.0, "log10_of_the_rate_per_second": {"r²SCAN": -4.7, "HSE06": -5.8, "DD-PBE0": -6.6, "HISS": -9.3, "HSE06, relaxed": -5.7}, "range_in_decades": 4.6, "H's_rate_over_D's": 2.5}, "250 °C": {"prefactor_THz": 97.0, "log10_of_the_rate_per_second": {"r²SCAN": 0.4, "HSE06": -0.4, "DD-PBE0": -0.9, "HISS": -2.9, "HSE06, relaxed": -0.3}, "range_in_decades": 3.3, "H's_rate_over_D's": 1.8}, "400 °C": {"prefactor_THz": 75.0, "log10_of_the_rate_per_second": {"r²SCAN": 3.3, "HSE06": 2.7, "DD-PBE0": 2.3, "HISS": 0.8, "HSE06, relaxed": 2.8}, "range_in_decades": 2.6, "H's_rate_over_D's": 1.6}}}]}], "note_on_the_runs": "A run of rough relaxations has up to four, with the time of all and the steps of the longest.", "run_times": ["rough r²SCAN relaxations of a search, in our DFT code, 18 runs (155 atoms): 438 to 1,886 s each on 4 vCPUs (AMD EPYC, Intel Xeon).", "rough r²SCAN bands, with their saddles and descents, in our DFT code, 18 runs (155 atoms): 250 to 5,937 s each on 4 vCPUs (AMD EPYC, Intel Xeon).", "r²SCAN saddle search and single point, in our DFT code, 4 runs (155 atoms): 224 to 634 s each on 8 vCPUs (AMD EPYC, Intel Xeon).", "single points in HSE06, DD-PBE0, HISS, with the search for lower states, in our DFT code, 5 runs (155 atoms): 563 to 1,376 s each on 16 vCPUs (AMD EPYC, Intel Xeon).", "HSE06 saddle search and single point, in our DFT code, 3 runs (155 atoms): 760 to 1,178 s each on 16 vCPUs (AMD EPYC, Intel Xeon).", "r²SCAN relaxation and single point, in our DFT code, 3 runs (155 atoms): 191 to 620 s each on 8 vCPUs (AMD EPYC, Intel Xeon).", "HSE06 relaxation and single point, in our DFT code, 3 runs (155 atoms): 379 to 880 s each on 16 vCPUs (AMD EPYC, Intel Xeon).", "the whole cell's rough r²SCAN force constants, by finite differences, in our DFT code, 4 runs (155 atoms): 148 to 159 s each on one H100.", "single points in HSE06, DD-PBE0, HISS, with the search for lower states, in our DFT code (155 atoms): 1,589 s on 32 vCPUs (Intel Xeon).", "single point with r²SCAN, then the RPA, in our DFT code, 2 runs (155 atoms): 89 to 91 s each on one H100."]}